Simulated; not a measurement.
{"formula": "FrAg3F6", "space_group": "P1", "property": "effective masses", "method": {"name": "r²SCAN without spin–orbit coupling or phonons, as the bare bands' conductivity masses, averaged over each edge's carriers at 300 K", "program": "The DFT code and BoltzTraP2 26.3.1"}, "notes": ["A carrier's mass is the harmonic mean over directions.", "The distance to the next band is the least at one k-point, among the states within 0.1 eV of the edge.", "Spin–orbit coupling on its heavy atoms can change the masses markedly.", "The moments are held in their order, which a real crystal may have lost at 300 K. Another order, even of nearly the same energy, can halve or double a heavy mass.", "The remaining notes are on the crystal's structure and ground state.", "Nearly all the compounds of Fr from which the hull is built are copies of like elements' compounds, so a missing competing phase is likelier than usual.", "r²SCAN can choose the wrong magnetic order, or give one to a crystal that really has none."], "caution": "Some of these results are doubtful; see the notes after them.", "structure": {"cell": {"a": 6.138, "b": 6.111, "c": 6.243, "alpha": 118.23, "beta": 92.95, "gamma": 116.47}, "sites": [["Fr", "1a", 0, 0, 0], ["Ag", "1a", 0.2735, 0.5139, 0.7625], ["Ag", "1a", 0.3953, 0.8655, 0.4014], ["Ag", "1a", 0.7604, 0.5165, 0.2646], ["F", "1a", 0.0215, 0.5213, 0.514], ["F", "1a", 0.1356, 0.0666, 0.5137], ["F", "1a", 0.4697, 0.9651, 0.0588], ["F", "1a", 0.5133, 0.5103, 0.014], ["F", "1a", 0.5436, 0.6185, 0.5002], ["F", "1a", 0.9816, 0.4865, 0.023]], "relaxed_in": "r²SCAN", "starting_structure": "a guess, made by putting other elements into another crystal's structure, with its cell estimated from like compounds, by learned potentials and a fit to DFT's volumes"}, "values": {"electron_mass_mₑ": 0.9, "electron_masses_by_direction_mₑ": {"along [101]": 0.32, "at 15° from [10−1]": 7.6, "at 15° from the normal to the ac plane": 9.1}, "electron_density_of_states_mass_mₑ": 4.6, "effective_density_of_conduction_states_at_300_K_per_cm3": 2.5e+20, "distance_to_the_next_conduction_band_of_its_spin_eV": 0.01, "hole_mass_mₑ": 3.1, "hole_masses_by_direction_mₑ": {"at 16° from [10−1]": 1.6, "at 16° from the normal to the ac plane": 3.2, "along [101]": 33}, "hole_density_of_states_mass_mₑ": 4.1, "effective_density_of_valence_states_at_300_K_per_cm3": 2.1e+20, "distance_to_the_next_valence_band_of_its_spin_eV": 0.15}, "ground_state": {"method": "r²SCAN", "program": "dft", "energy_above_hull_meV_per_atom": 44, "magnetic_order": "antiferromagnetic"}, "notes_on_the_results": {"notes": ["The gap of these bands, 0.50 eV, is well under HSE06's, 2.23, so their edges may be other states than the real ones, or have other shapes.", "The magnetic cell is twice as large as the crystal's primitive cell. That folds the bands, so the next band can be the same one, brought from another wavevector.", "The remaining notes are on the crystal's structure and ground state.", "Without a U, the gap in r²SCAN of a compound with moments on an open d shell can be several times too narrow."], "on_the_method": {"known_error": "We have no test on magnets or on bands as narrow as its holes', whose masses depend strongly on the functional, and whose real carriers often hop as small polarons."}}, "run_times": {"this_property": ["r²SCAN single point with band energies, 6 runs (20 atoms, 256 k-points, spin-polarised): from 2.5 min (bands at 82 k-points) to 12 min (bands at 298 k-points) on 16 vCPUs, summing to 46 min.", "BoltzTraP2, band interpolation and Boltzmann transport (20 atoms, 12 bands, 613 irreducible k-points): 8 s on 4 vCPUs (AMD EPYC).", "Together these used 12 vCPU-hours."]}}